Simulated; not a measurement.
{"material": "P4/mbm Ta₃B₂(110) on Pnma SrCaGe(100)", "family": "metals on semiconductors and insulators", "design": {"substrate": "SrCaGe", "film": "Ta3B2", "fit": 1}, "method": "One abrupt interface between two stoichiometric slabs in vacuum, at 0 K, with the film strained to the substrate. Indices are on the axes of each space group's standard setting. Each crystal was relaxed beforehand in r²SCAN+rVV10 in VASP. The learned potential PET-MAD ranked its faces and endings, and with D3 chose the arrangement, and but for magnetic metals and some other magnets set the film's thinning and inner displacements and each slab's far face, which DFT holds as they are. r²SCAN+rVV10 in our DFT code (PAW, 480 eV, dipole correction) relaxed up to 6 Å on each side of the interface, and the same atoms of each slab alone, for up to three pairs of endings. The values are those of the pair with the highest work of separation less the cost of its two cuts, which is the potential's less what the bare slabs gain in DFT. Band edges are those of the unstrained bulk crystals in HSE06, plus any spin–orbit shift from r²SCAN in VASP, lined up by the atoms' potentials in each slab's middle, and followed to the interface along any field there.", "check_against_measurements": {"summary": "The barriers were compared with published measurements on 249 pairs, whatever face was measured and with a pair's two barriers related by its measured gap, and were 0.45 eV off for electrons and 0.53 for holes (root mean square), with the largest misses on wide gaps. Their differences between two substrates under one metal beat predicting none, though for electrons only narrowly without the gaps of over 5 eV, but those between two metals on one substrate didn't: they were 0.44 eV off against 0.38, though 70% of those measured at 0.2 eV or more had the right sign. The works were compared with those of 62 pairs, mostly from liquid drops on ceramics or glass and then raised by 28% (the median by which the solid metals' calculated surface energies exceed their liquids' measured surface tensions), and were 0.76 J/m² too high on average, most of all on nitrides, SiC and diamond, and their differences were worse than predicting none (1.04 against 0.54 J/m²). The dipole is unchecked. Where two metals' barriers were calculated to differ by 0.65 eV or more, the measured difference was typically a third of that, so a ranking of metals is the calculation's, and may not hold in real contacts. The 25 electron barriers that were calculated at 0.6 eV or less, with 1.5 eV or more for holes, were 0.5 eV too low on average. About a fifth of the library was added after this comparison: most of its magnets, ordered alloys and semimetals, every crystal of over 24 atoms, and those with Pr, Nd or a noble gas. Eleven electron barriers with those metals, seven of them Cr's, were then 0.77 eV off, or 0.43 without Cr on BN, which was 2.2 eV too low. Three more were stopped unfinished.", "properties": {"electron barrier": {"bar": "missed, with an error in a change of substrate of 0.63 eV, against a bar of 0.40 and 1.31 for predicting no change", "least_change_taken_as_resolved": "0.65 eV"}, "hole barrier": {"bar": "missed, with an error in a change of substrate of 0.80 eV, against a bar of 0.40 and 1.71 for predicting no change", "least_change_taken_as_resolved": "0.8 eV"}}, "failed": {"a barrier's change between two metals on one substrate": "an error of 0.44 eV, against a bar of 0.40 and 0.38 for predicting no change", "work of separation": "an error in a change of 1.04 J/m², against a bar of 0.45 and 0.54 for predicting no change"}}, "known_limit": "Against measurements of liquid metals on crystals with a gap, this method's works of separation did worse than predicting no change. They are those of ideal, clean faces, and can be many times the measured ones, above all on diamond, SiC and nitrides.", "warnings": ["Nothing tests whether the two crystals would react, or whether this interface could be grown. Other faces, endings or oxygen contents can give very different values."], "caution": "Some of these results are doubtful; see the notes after them.", "substrate": {"formula": "SrCaGe", "space_group": "Pnma", "lattice_lengths_A": [8.089, 4.923, 9.116], "face": "(100)", "cells_in_the_ending": 1, "outer_planes_before_relaxing": "Sr, Ca at 1.0 Å, Ge₂ at 1.8 Å, Ca at 2.7 Å", "hse06_gap_eV": 0.86, "r2scan_rvv10_gap_without_spin_orbit_coupling_eV": 0.73, "spin_orbit_coupling_included": true, "bare_ionisation_energy_eV": 2.44, "bare_electron_affinity_eV": 1.59}, "film": {"formula": "Ta3B2", "space_group": "P4/mbm", "lattice_lengths_A": [6.169, 6.169, 3.28], "face": "(110)", "cells_in_the_ending": 1, "outer_planes_before_relaxing": "Ta, Ta at 0.6 Å, B at 1.2 Å, Ta₂B₂ at 2.2 Å", "note": "The lattice lengths are the unstrained crystal's, and the bare levels the strained film's.", "bare_work_function_eV": 3.86}, "fit": "3 cells of Ta₃B₂(110) on 2 of SrCaGe(100), with [1-10] along [001], in 89.7 Å² and 162 atoms; the film is strained by +4.5% and +0.1% in the plane and −1.0% along its normal", "values": {"electron_barrier_eV": -0.21, "hole_barrier_eV": 1.06, "work_of_separation_J_per_m2": 2.02, "shortest_distance_across_A": 2.74, "interface_dipole_eV": 2.48}, "standard_errors": {"electron_barrier_eV": 0.21, "hole_barrier_eV": 0.21, "interface_dipole_eV": 0.21}, "definitions": {"electron_barrier_eV": "The substrate's conduction edge less the Fermi level.", "hole_barrier_eV": "The Fermi level less the substrate's valence edge.", "work_of_separation_J_per_m2": "The energy to part the interface into two relaxed slabs, with the film still strained.", "shortest_distance_across_A": "The shortest distance between an atom of the substrate and one of the film.", "interface_dipole_eV": "How far joining raises the film's levels against the substrate's, from where a common vacuum level puts them.", "standard_errors": "Rough allowances for tied endings, a field in a slab, charge in r²SCAN's bands or a semimetal's gap on the k-mesh. They aren't statistical, and leave out the method's own error."}, "search": ["the learned potential PET-MAD, with D3's dispersion, relaxed 32 placings of 3 pairs of endings, and has a work of separation of 2.21 J/m² for this one", "SrCaGe ends, before relaxing and in one cell of its face, in Sr, Ca at 1.0 Å, Ge₂ at 1.8 Å, Ca at 2.7 Å", "Ta₃B₂ ends, before relaxing and in one cell of its face, in Ta, Ta at 0.6 Å, B at 1.2 Å, Ta₂B₂ at 2.2 Å"], "other_endings": ["in the same DFT with Ta₃B₂ ending in B, Ta₂B₂ at 0.9 Å, B at 1.9 Å, Ta at 2.5 Å, which ranks 0.09 J/m² behind: electron barrier 0.47 eV, hole barrier 0.38 eV, dipole +2.81 eV and work of separation 1.77 J/m² (its joined cell's furthest atom, of Ge, moved 1.82 Å; less sure, for a rearranged joined cell)", "in the same DFT with Ta₃B₂ ending in Ta, Ta₂ at 0.6 Å, Ta at 1.3 Å, B at 1.9 Å, which ranks 0.18 J/m² behind: electron barrier −0.10 eV, hole barrier 0.95 eV, dipole +3.37 eV and work of separation 1.71 J/m² (its joined cell's furthest atom, of Ge, moved 1.29 Å; less sure, for charge in r²SCAN's own bands, a negative barrier and a rearranged joined cell)"], "bonding": "shortest distance across 2.74 Å (Ta–Ge, the film's atom first); contacts within 1.17 times their covalent radii and 0.7 Å of both atoms' shortest: Ta–Ge 7.8 per nm² at 2.74–3.30 Å, B–Sr 2.2 per nm² at 2.75 Å, Ta–Sr 2.2 per nm² at 3.03 Å, Ta–Ca 6.7 per nm² at 3.05–3.54 Å", "structure": {"cell_A": [[0.0, 9.116, 0.0], [-9.845, 0.0, 0.0], [0.0, 0.0, 50.4]], "symbols": "Sr Ca Ge Ge Ca Sr Sr Ca Ge Ge Ca Sr Sr Ca Ge Ge Ca Sr Sr Ca Ge Ge Ca Sr Sr Ca Ge Ge Ca Sr Sr Ca Ge Ge Ca Sr Sr Ca Ge Ge Ca Sr Sr Ca Ge Ge Ca Sr Sr Ca Ge Ge Ca Sr Sr Ca Ge Ge Ca Sr Sr Ca Ge Ge Ca Sr Sr Ca Ge Ge Ca Sr Ta Ta B Ta Ta B B B Ta Ta Ta Ta B Ta Ta B B B Ta Ta Ta Ta B Ta Ta B B B Ta Ta Ta Ta B Ta Ta B B B Ta Ta Ta Ta B Ta Ta B B B Ta Ta Ta Ta B Ta Ta B B B Ta Ta Ta Ta B Ta Ta B B B Ta Ta Ta Ta B Ta Ta B B B Ta Ta Ta Ta B Ta Ta B B B Ta Ta", "substrate_atoms": 72, "positions_from_the_learned_potential_A": [[-3.69, 7.44, 6.86], [-3.7, 3.66, 7.51], [-1.23, 5.6, 8.09], [-3.69, 0.96, 8.71], [-1.23, 8.57, 9.27], [-1.23, 2.92, 10.23], [-3.69, 6.22, 10.61], [-3.69, 0.67, 11.69], [-1.23, 8.15, 12.31], [-3.69, 3.59, 12.59], [-1.23, 5.23, 13.28], [-1.23, 1.63, 14.3], [-3.69, 7.48, 14.65], [-3.69, 3.88, 15.67], [-1.23, 5.52, 16.36], [-3.69, 0.97, 16.63], [-1.23, 8.44, 17.32], [-1.23, 2.93, 18.34], [-3.69, 6.19, 18.69], [-3.69, 0.68, 19.71], [-1.23, 8.15, 20.4], [-3.69, 3.59, 20.67], [-1.23, 5.23, 21.37], [-1.23, 1.63, 22.39], [-3.69, 7.48, 22.73], [-3.69, 3.88, 23.76], [-1.23, 5.52, 24.45], [-3.69, 0.97, 24.72], [-1.25, 8.46, 25.35], [-1.01, 2.74, 26.2], [-3.69, 6.35, 26.66], [-3.69, 0.82, 27.74], [-1.46, 8.23, 28.4], [-3.69, 4.28, 29.31], [-1.05, 5.29, 28.59], [-1.32, 1.95, 30.06], [-8.61, 7.44, 6.86], [-8.62, 3.66, 7.51], [-6.15, 5.6, 8.09], [-8.61, 0.96, 8.71], [-6.15, 8.57, 9.27], [-6.15, 2.92, 10.23], [-8.61, 6.22, 10.61], [-8.62, 0.67, 11.69], [-6.15, 8.15, 12.31], [-8.61, 3.59, 12.59], [-6.15, 5.23, 13.28], [-6.15, 1.63, 14.3], [-8.61, 7.48, 14.65], [-8.61, 3.88, 15.67], [-6.15, 5.52, 16.36], [-8.61, 0.97, 16.63], [-6.15, 8.44, 17.32], [-6.15, 2.93, 18.34], [-8.61, 6.19, 18.69], [-8.61, 0.68, 19.71], [-6.15, 8.15, 20.4], [-8.61, 3.59, 20.67], [-6.15, 5.23, 21.37], [-6.15, 1.63, 22.39], [-8.61, 7.48, 22.73], [-8.61, 3.88, 23.76], [-6.15, 5.52, 24.45], [-8.61, 0.97, 24.72], [-6.13, 8.46, 25.34], [-6.38, 2.74, 26.2], [-8.61, 6.33, 26.53], [-8.62, 0.42, 28.2], [-5.93, 8.23, 28.4], [-8.61, 3.43, 28.59], [-6.33, 5.29, 28.59], [-6.06, 1.94, 30.06], [-3.7, 7.38, 43.54], [-5.34, 5.21, 42.86], [-3.69, 0.41, 42.24], [-5.33, 8.0, 41.45], [-5.33, 1.99, 41.57], [-3.69, 6.14, 41.47], [-3.69, 4.1, 41.51], [-3.69, 0.54, 40.48], [-5.33, 5.1, 39.98], [-3.69, 2.79, 39.41], [-3.69, 7.36, 39.31], [-5.33, 0.54, 38.7], [-3.69, 5.08, 38.12], [-5.33, 3.47, 37.19], [-5.33, 6.7, 37.19], [-3.69, 1.51, 37.19], [-3.69, 8.66, 37.19], [-3.69, 5.08, 36.26], [-5.33, 0.53, 35.67], [-3.69, 7.37, 35.03], [-3.69, 2.8, 35.01], [-5.34, 5.1, 34.41], [-3.69, 0.51, 33.86], [-5.32, 8.02, 32.84], [-5.33, 2.03, 32.94], [-3.69, 6.13, 32.88], [-3.69, 4.13, 32.94], [-3.69, 0.48, 32.07], [-5.29, 5.15, 31.48], [-3.69, 7.32, 30.54], [-6.98, 7.38, 43.54], [-8.62, 5.21, 42.86], [-6.97, 0.41, 42.24], [-8.61, 8.0, 41.45], [-8.61, 1.99, 41.57], [-6.98, 6.14, 41.47], [-6.98, 4.1, 41.51], [-6.97, 0.54, 40.48], [-8.62, 5.1, 39.98], [-6.97, 2.79, 39.41], [-6.97, 7.36, 39.31], [-8.61, 0.54, 38.7], [-6.97, 5.08, 38.12], [-8.61, 3.47, 37.19], [-8.61, 6.7, 37.19], [-6.97, 1.51, 37.19], [-6.97, 8.66, 37.19], [-6.98, 5.07, 36.25], [-8.62, 0.52, 35.68], [-6.97, 7.36, 35.03], [-6.99, 2.8, 34.99], [-8.62, 5.09, 34.38], [-6.98, 0.53, 33.91], [-8.61, 8.01, 32.9], [-8.62, 2.01, 32.82], [-6.99, 6.08, 32.85], [-6.98, 4.09, 32.83], [-6.98, 0.43, 32.17], [-8.61, 5.12, 31.31], [-7.02, 7.41, 30.71], [-0.41, 7.38, 43.54], [-2.05, 5.21, 42.86], [-0.41, 0.41, 42.24], [-2.05, 8.0, 41.45], [-2.05, 1.99, 41.57], [-0.41, 6.14, 41.47], [-0.41, 4.1, 41.51], [-0.41, 0.54, 40.48], [-2.05, 5.1, 39.98], [-0.41, 2.79, 39.41], [-0.41, 7.36, 39.31], [-2.05, 0.54, 38.7], [-0.41, 5.08, 38.12], [-2.05, 3.47, 37.19], [-2.05, 6.7, 37.19], [-0.41, 1.51, 37.19], [-0.41, 8.66, 37.19], [-0.41, 5.07, 36.25], [-2.05, 0.53, 35.67], [-0.41, 7.36, 35.03], [-0.4, 2.8, 34.99], [-2.05, 5.1, 34.41], [-0.41, 0.53, 33.91], [-2.07, 8.02, 32.84], [-2.05, 2.03, 32.93], [-0.39, 6.08, 32.85], [-0.41, 4.09, 32.83], [-0.4, 0.43, 32.17], [-2.1, 5.15, 31.48], [-0.38, 7.41, 30.71]], "relaxed_positions_A": [[-3.69, 7.44, 6.86], [-3.7, 3.66, 7.51], [-1.23, 5.6, 8.09], [-3.69, 0.96, 8.71], [-1.23, 8.57, 9.27], [-1.23, 2.92, 10.23], [-3.69, 6.22, 10.61], [-3.69, 0.67, 11.69], [-1.23, 8.15, 12.31], [-3.69, 3.59, 12.59], [-1.23, 5.23, 13.28], [-1.23, 1.63, 14.3], [-3.69, 7.48, 14.65], [-3.69, 3.88, 15.67], [-1.23, 5.52, 16.36], [-3.69, 0.97, 16.63], [-1.23, 8.44, 17.32], [-1.23, 2.93, 18.34], [-3.69, 6.19, 18.69], [-3.69, 0.68, 19.71], [-1.23, 8.15, 20.4], [-3.69, 3.59, 20.67], [-1.23, 5.23, 21.37], [-1.23, 1.63, 22.39], [-3.69, 7.48, 22.73], [-3.69, 3.88, 23.76], [-1.23, 5.52, 24.45], [-3.69, 0.97, 24.72], [-1.24, 8.44, 25.41], [-1.01, 2.73, 26.28], [-3.69, 6.28, 26.77], [-3.69, 0.74, 27.73], [-1.43, 8.22, 28.45], [-3.69, 4.41, 29.46], [-1.0, 5.32, 28.75], [-1.38, 1.96, 30.17], [-8.61, 7.44, 6.86], [-8.62, 3.66, 7.51], [-6.15, 5.6, 8.09], [-8.61, 0.96, 8.71], [-6.15, 8.57, 9.27], [-6.15, 2.92, 10.23], [-8.61, 6.22, 10.61], [-8.62, 0.67, 11.69], [-6.15, 8.15, 12.31], [-8.61, 3.59, 12.59], [-6.15, 5.23, 13.28], [-6.15, 1.63, 14.3], [-8.61, 7.48, 14.65], [-8.61, 3.88, 15.67], [-6.15, 5.52, 16.36], [-8.61, 0.97, 16.63], [-6.15, 8.44, 17.32], [-6.15, 2.93, 18.34], [-8.61, 6.19, 18.69], [-8.61, 0.68, 19.71], [-6.15, 8.15, 20.4], [-8.61, 3.59, 20.67], [-6.15, 5.23, 21.37], [-6.15, 1.63, 22.39], [-8.61, 7.48, 22.73], [-8.61, 3.88, 23.76], [-6.15, 5.52, 24.45], [-8.61, 0.97, 24.72], [-6.14, 8.44, 25.41], [-6.38, 2.73, 26.28], [-8.61, 6.27, 26.56], [-8.61, 0.37, 28.3], [-5.95, 8.22, 28.45], [-8.61, 3.4, 28.57], [-6.38, 5.31, 28.75], [-6.0, 1.96, 30.17], [-3.7, 7.47, 43.69], [-5.34, 5.3, 43.02], [-3.69, 0.5, 42.4], [-5.33, 8.09, 41.61], [-5.33, 2.08, 41.73], [-3.69, 6.23, 41.62], [-3.69, 4.19, 41.66], [-3.69, 0.63, 40.64], [-5.33, 5.19, 40.13], [-3.69, 2.88, 39.57], [-3.69, 7.45, 39.47], [-5.33, 0.63, 38.86], [-3.69, 5.17, 38.28], [-5.33, 3.56, 37.34], [-5.33, 6.79, 37.34], [-3.69, 1.6, 37.34], [-3.69, 8.74, 37.34], [-3.69, 5.17, 36.42], [-5.33, 0.61, 35.84], [-3.69, 7.45, 35.19], [-3.69, 2.9, 35.18], [-5.34, 5.19, 34.58], [-3.69, 0.58, 34.03], [-5.3, 8.13, 33.0], [-5.32, 2.15, 33.11], [-3.69, 6.21, 33.05], [-3.69, 4.23, 33.08], [-3.69, 0.62, 32.25], [-5.29, 5.24, 31.63], [-3.69, 7.28, 30.66], [-6.98, 7.47, 43.69], [-8.62, 5.3, 43.02], [-6.97, 0.5, 42.4], [-8.61, 8.09, 41.61], [-8.61, 2.08, 41.73], [-6.98, 6.23, 41.62], [-6.98, 4.19, 41.66], [-6.97, 0.63, 40.64], [-8.62, 5.19, 40.13], [-6.97, 2.88, 39.57], [-6.97, 7.45, 39.47], [-8.61, 0.63, 38.86], [-6.97, 5.17, 38.28], [-8.61, 3.56, 37.34], [-8.61, 6.79, 37.34], [-6.97, 1.6, 37.34], [-6.97, 8.74, 37.34], [-6.98, 5.17, 36.41], [-8.61, 0.62, 35.84], [-6.97, 7.45, 35.18], [-6.98, 2.89, 35.16], [-8.61, 5.18, 34.54], [-6.97, 0.58, 34.06], [-8.61, 8.09, 33.0], [-8.61, 2.11, 33.0], [-6.99, 6.17, 32.99], [-6.97, 4.21, 32.98], [-6.96, 0.54, 32.33], [-8.61, 5.24, 31.5], [-6.94, 7.43, 30.88], [-0.41, 7.47, 43.69], [-2.05, 5.3, 43.02], [-0.41, 0.5, 42.4], [-2.05, 8.09, 41.61], [-2.05, 2.08, 41.73], [-0.41, 6.23, 41.62], [-0.41, 4.19, 41.66], [-0.41, 0.63, 40.64], [-2.05, 5.19, 40.13], [-0.41, 2.88, 39.57], [-0.41, 7.45, 39.47], [-2.05, 0.63, 38.86], [-0.41, 5.17, 38.28], [-2.05, 3.56, 37.34], [-2.05, 6.79, 37.34], [-0.41, 1.6, 37.34], [-0.41, 8.74, 37.34], [-0.4, 5.17, 36.41], [-2.05, 0.61, 35.84], [-0.41, 7.45, 35.18], [-0.4, 2.89, 35.16], [-2.05, 5.19, 34.58], [-0.41, 0.58, 34.06], [-2.08, 8.13, 33.0], [-2.06, 2.15, 33.11], [-0.4, 6.17, 32.99], [-0.41, 4.21, 32.98], [-0.43, 0.54, 32.33], [-2.1, 5.24, 31.63], [-0.44, 7.43, 30.88]], "largest_force_eV_per_A": 0.066}, "notes_on_the_results": {"warnings": ["The Fermi level has reached r²SCAN's own conduction band, whose carriers hold it back, so the barriers are less sure. The edges are read just behind the relaxed atoms.", "A negative barrier's size isn't reliable, since the edges were corrected after the charge had settled, and the k-mesh misses the band's extremum. It means that there is little or no barrier, and that the other is about the gap."]}, "run_times": ["structure search with the learned potential PET-MAD and D3 (162 atoms): 220 s on 16 vCPUs (Intel Xeon).", "r²SCAN+rVV10 potentials and edges of a bulk crystal in our DFT code (12 atoms): 16 s on 16 vCPUs (AMD EPYC).", "HSE06 band edges of a bulk crystal in our DFT code (12 atoms): 9 s on 16 vCPUs (AMD EPYC).", "r²SCAN+rVV10 relaxation of a slab in our DFT code, 8 runs (72 to 162 atoms): 68 to 3,913 s each on 16 vCPUs (AMD EPYC, Intel Xeon).", "r²SCAN+rVV10 single point of a slab in our DFT code, 3 runs (162 atoms): 253 to 340 s each on 60 vCPUs (AMD EPYC).", "r²SCAN+rVV10 single point of a slab in our DFT code, 4 runs (72 to 90 atoms): 78 to 154 s each on 16 vCPUs (AMD EPYC, Intel Xeon)."]}